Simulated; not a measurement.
{"material": "Pnma FeB(110) on P2₁/c ZrO₂(111)", "family": "metals on semiconductors and insulators", "design": {"substrate": "ZrO2", "film": "FeB", "fit": 1}, "method": "One abrupt interface between two stoichiometric slabs in vacuum, at 0 K, with the film strained to the substrate. Indices are on the axes of each space group's standard setting. Each crystal was relaxed beforehand in r²SCAN+rVV10 in VASP. The learned potential PET-MAD ranked its faces and endings, and with D3 chose the arrangement, and but for magnetic metals and some other magnets set the film's thinning and inner displacements and each slab's far face, which DFT holds as they are. r²SCAN+rVV10 in our DFT code (PAW, 480 eV, dipole correction) relaxed up to 6 Å on each side of the interface, and the same atoms of each slab alone, for up to three pairs of endings. The values are those of the pair with the highest work of separation less the cost of its two cuts, which is the potential's less what the bare slabs gain in DFT. Band edges are those of the unstrained bulk crystals in HSE06, plus any spin–orbit shift from r²SCAN in VASP, lined up by the atoms' potentials in each slab's middle, and followed to the interface along any field there.", "check_against_measurements": {"summary": "The barriers were compared with published measurements on 249 pairs, whatever face was measured and with a pair's two barriers related by its measured gap, and were 0.45 eV off for electrons and 0.53 for holes (root mean square), with the largest misses on wide gaps. Their differences between two substrates under one metal beat predicting none, though for electrons only narrowly without the gaps of over 5 eV, but those between two metals on one substrate didn't: they were 0.44 eV off against 0.38, though 70% of those measured at 0.2 eV or more had the right sign. The works were compared with those of 62 pairs, mostly from liquid drops on ceramics or glass and then raised by 28% (the median by which the solid metals' calculated surface energies exceed their liquids' measured surface tensions), and were 0.76 J/m² too high on average, most of all on nitrides, SiC and diamond, and their differences were worse than predicting none (1.04 against 0.54 J/m²). The dipole is unchecked. Where two metals' barriers were calculated to differ by 0.65 eV or more, the measured difference was typically a third of that, so a ranking of metals is the calculation's, and may not hold in real contacts. The 25 electron barriers that were calculated at 0.6 eV or less, with 1.5 eV or more for holes, were 0.5 eV too low on average. About a fifth of the library was added after this comparison: most of its magnets, ordered alloys and semimetals, every crystal of over 24 atoms, and those with Pr, Nd or a noble gas. Eleven electron barriers with those metals, seven of them Cr's, were then 0.77 eV off, or 0.43 without Cr on BN, which was 2.2 eV too low. Three more were stopped unfinished.", "properties": {"electron barrier": {"bar": "missed, with an error in a change of substrate of 0.63 eV, against a bar of 0.40 and 1.31 for predicting no change", "least_change_taken_as_resolved": "0.65 eV"}, "hole barrier": {"bar": "missed, with an error in a change of substrate of 0.80 eV, against a bar of 0.40 and 1.71 for predicting no change", "least_change_taken_as_resolved": "0.8 eV"}}, "failed": {"a barrier's change between two metals on one substrate": "an error of 0.44 eV, against a bar of 0.40 and 0.38 for predicting no change", "work of separation": "an error in a change of 1.04 J/m², against a bar of 0.45 and 0.54 for predicting no change"}}, "known_limit": "Against measurements of liquid metals on crystals with a gap, this method's works of separation did worse than predicting no change. They are those of ideal, clean faces, and can be many times the measured ones, above all on diamond, SiC and nitrides.", "warnings": ["r²SCAN often makes a magnetic metal's moments too large, as it may FeB's.", "Nothing tests how far the two crystals would react in time, or whether this interface could be grown. Other faces, endings or oxygen contents can give very different values."], "substrate": {"formula": "ZrO2", "space_group": "P2_1/c", "lattice_lengths_A": [5.141, 5.22, 5.318], "face": "(111)", "cells_in_the_ending": 1, "outer_planes_before_relaxing": "O₂, O₂ at 0.6 Å, Zr₃ at 1.1 Å, Zr at 1.4 Å", "on_the_relaxed_bare_face": "each element's outermost atom lies at a depth of 0.0 Å for O and 0.9 Å for Zr", "hse06_gap_eV": 5.2, "r2scan_rvv10_gap_without_spin_orbit_coupling_eV": 4.13, "spin_orbit_coupling_included": true, "bare_ionisation_energy_eV": 7.91, "bare_electron_affinity_eV": 2.71}, "film": {"formula": "FeB", "space_group": "Pnma", "lattice_lengths_A": [5.477, 2.916, 4.067], "face": "(110)", "cells_in_the_ending": 1, "outer_planes_before_relaxing": "Fe, B₂ at 0.5 Å, Fe at 0.9 Å, Fe at 1.3 Å", "on_the_relaxed_bare_face": "each element's outermost atom lies at a depth of 0.0 Å for Fe and 0.2 Å for B", "note": "The lattice lengths are the unstrained crystal's, and the bare levels the strained film's.", "bare_work_function_eV": 4.83}, "fit": "2 cells of FeB(110) on 1 of ZrO₂(111), with [1-1-1] along [1-10], in 49.6 Å² and 156 atoms; the film is strained by +0.6% and −2.3% in the plane and +0.9% along its normal", "values": {"electron_barrier_eV": 1.83, "hole_barrier_eV": 3.37, "work_of_separation_J_per_m2": 1.37, "shortest_distance_across_A": 1.86, "interface_dipole_eV": 0.3}, "standard_errors": {}, "definitions": {"electron_barrier_eV": "The substrate's conduction edge less the Fermi level.", "hole_barrier_eV": "The Fermi level less the substrate's valence edge.", "work_of_separation_J_per_m2": "The energy to part the interface into two relaxed slabs, with the film still strained.", "shortest_distance_across_A": "The shortest distance between an atom of the substrate and one of the film.", "interface_dipole_eV": "How far joining raises the film's levels against the substrate's, from where a common vacuum level puts them."}, "search": ["the learned potential PET-MAD, with D3's dispersion, relaxed 32 placings of 2 pairs of endings, and has a work of separation of 2.02 J/m² for this one", "ZrO₂ ends, before relaxing and in one cell of its face, in O₂, O₂ at 0.6 Å, Zr₃ at 1.1 Å, Zr at 1.4 Å", "FeB ends, before relaxing and in one cell of its face, in Fe, B₂ at 0.5 Å, Fe at 0.9 Å, Fe at 1.3 Å", "the potential has no spin, and was given Cr in place of Fe", "in the search, magnetic FeB kept its bulk's structure throughout"], "other_endings": ["in the same DFT with FeB ending in B, Fe at 0.4 Å, Fe at 0.7 Å, B₂ at 1.2 Å (the cut goes through a plane of B₂, and leaves it partly filled, with B), which ranks 0.25 J/m² behind: electron barrier 1.82 eV, hole barrier 3.38 eV, dipole +0.46 eV and work of separation 1.37 J/m², with a bare work function of 4.99 eV for FeB and Fe–O nearest across (its joined cell's furthest atom, of O, moved 1.07 Å; less sure, for moments that reversed or collapsed)"], "bonding": "shortest distance across 1.86 Å (Fe–O, the film's atom first); contacts within 1.17 times their covalent radii and 0.7 Å of both atoms' shortest: Fe–O 4.0 per nm² at 1.86–1.88 Å, B–Zr 6.0 per nm² at 2.78–3.01 Å", "magnetism": ["bulk FeB is ferromagnetic, with 2.2 µB on Fe and 2.0 µB for each formula unit, which came lowest from 10 collinear starts in VASP's r²SCAN before it was relaxed, by 5 meV for each magnetic atom; longer and non-collinear orders weren't tried, and the real crystal's may differ", "in our DFT code's spheres, which differ from VASP's, its magnetic atoms nearest the interface have 1.9 to 2.2 µB on Fe, against 2.1 to 2.4 µB on Fe at the bare face; inside the slab they have 2.0 to 2.1 µB on Fe", "with spins started as in the bulk, the joined cell has 74.0 µB, and its parts 75.1"], "moments_of_the_structures_atoms_bohr_magnetons": [0.0, 0.0, 0.0, -0.0, 0.0, 0.0, 0.0, 0.0, 0.0, 0.0, -0.0, -0.0, -0.0, -0.0, -0.0, -0.0, -0.0, -0.0, 0.0, 0.0, 0.0, -0.0, 0.0, -0.0, -0.0, 0.0, -0.0, 0.0, 0.0, -0.0, 0.0, -0.0, 0.0, -0.0, 0.0, -0.0, -0.0, 0.0, -0.0, -0.0, -0.0, 0.0, -0.0, -0.0, -0.0, -0.0, 0.0, -0.0, -0.0, -0.0, -0.0, -0.0, -0.0, 0.0, 0.0, 0.0, 0.0, 0.0, -0.0, -0.0, -0.0, -0.0, 0.0, -0.0, 0.0, 0.0, -0.0, 0.0, -0.0, -0.0, -0.0, -0.0, 0.0, -0.0, -0.0, -0.0, -0.0, 0.0, 0.0, -0.0, 0.0, 0.05, 0.04, -0.01, 2.73, -0.11, -0.15, 2.25, 2.32, -0.05, -0.06, 2.14, 2.09, -0.07, -0.06, 2.05, 2.07, -0.06, -0.05, 2.05, 2.03, -0.05, -0.05, 2.06, 2.02, -0.05, -0.06, 1.96, 2.05, -0.06, -0.07, 2.11, 2.13, -0.05, -0.06, 2.13, 1.92, -0.11, -0.11, 2.09, 2.73, -0.12, -0.14, 2.26, 2.33, -0.05, -0.06, 2.14, 2.09, -0.07, -0.06, 2.05, 2.07, -0.06, -0.05, 2.05, 2.03, -0.05, -0.05, 2.05, 2.02, -0.05, -0.06, 1.97, 2.03, -0.07, -0.07, 2.03, 2.04, -0.06, -0.06, 2.27, 2.11, -0.11, -0.1, 2.2], "structure": {"cell_A": [[7.327, 0.0, 0.0], [-3.116, 6.769, 0.0], [0.0, 0.0, 46.08]], "symbols": "O O O O Zr Zr Zr Zr O O O O O O O O Zr Zr Zr Zr O O O O O O O O Zr Zr Zr Zr O O O O O O O O Zr Zr Zr Zr O O O O O O O O Zr Zr Zr Zr O O O O O O O O Zr Zr Zr Zr O O O O O O O O Zr Zr Zr Zr O O O O Fe B B Fe Fe B B Fe Fe B B Fe Fe B B Fe Fe B B Fe Fe B B Fe Fe B B Fe Fe B B Fe Fe B B Fe Fe B B Fe Fe B B Fe Fe B B Fe Fe B B Fe Fe B B Fe Fe B B Fe Fe B B Fe Fe B B Fe Fe B B Fe", "substrate_atoms": 84, "positions_from_the_learned_potential_A": [[6.12, 1.42, 7.12], [3.18, 2.11, 7.38], [-2.03, 6.33, 7.43], [1.49, 5.47, 7.63], [3.32, 6.47, 8.07], [2.84, 0.13, 8.13], [5.08, 2.65, 8.31], [1.76, 3.42, 8.39], [3.68, 4.3, 8.72], [-0.31, 3.42, 8.77], [4.78, 0.87, 9.24], [1.82, 1.55, 9.38], [-0.54, 5.91, 9.91], [3.84, 6.56, 10.11], [1.68, 4.11, 10.34], [5.11, 3.12, 10.53], [-0.35, 4.11, 10.85], [3.6, 4.58, 10.97], [1.52, 0.55, 11.14], [5.43, 1.0, 11.25], [-0.0, 2.0, 11.58], [3.43, 0.97, 11.77], [-1.9, 5.33, 11.98], [2.57, 6.01, 12.24], [3.11, 3.56, 12.7], [0.25, 4.26, 12.96], [5.36, 1.88, 13.19], [1.46, 0.83, 13.37], [3.37, 1.81, 13.74], [-0.05, 2.28, 13.81], [2.12, 5.0, 13.97], [-1.3, 5.48, 14.05], [0.6, 6.45, 14.42], [4.04, 5.4, 14.59], [1.82, 3.02, 14.83], [-1.04, 3.73, 15.09], [-0.5, 1.24, 15.54], [3.97, 1.95, 15.8], [-1.36, 6.34, 16.03], [2.07, 5.28, 16.21], [3.97, 6.26, 16.58], [0.55, 6.74, 16.65], [5.84, 2.68, 16.81], [2.42, 3.16, 16.89], [4.32, 4.14, 17.26], [0.43, 3.08, 17.43], [5.54, 0.71, 17.67], [2.67, 1.41, 17.93], [0.11, 5.7, 18.38], [-2.76, 6.4, 18.64], [2.35, 4.03, 18.87], [5.78, 2.97, 19.05], [0.37, 3.95, 19.42], [4.27, 4.43, 19.49], [2.23, 0.37, 19.65], [6.14, 0.85, 19.73], [0.72, 1.83, 20.1], [4.15, 0.77, 20.27], [-1.19, 5.16, 20.51], [3.28, 5.87, 20.77], [3.87, 3.42, 21.27], [0.97, 4.08, 21.5], [6.1, 1.61, 21.75], [2.19, 0.67, 21.91], [4.09, 1.65, 22.25], [0.66, 2.11, 22.34], [2.81, 4.87, 22.5], [-0.6, 5.31, 22.54], [1.23, 6.28, 22.97], [4.71, 5.44, 23.08], [2.53, 2.91, 23.37], [-0.48, 3.5, 23.49], [0.46, 1.23, 24.23], [4.67, 1.75, 24.28], [-0.66, 5.85, 24.65], [2.78, 5.2, 24.69], [-2.66, 6.07, 25.05], [1.11, 6.63, 25.19], [-0.79, 2.65, 25.32], [3.11, 3.03, 25.4], [4.93, 3.95, 25.67], [1.02, 3.65, 25.87], [6.16, 0.62, 25.91], [3.01, 1.18, 26.11], [2.71, 5.21, 38.96], [-2.99, 6.51, 38.59], [0.97, 6.32, 38.4], [5.73, 0.88, 38.03], [3.19, 1.39, 37.66], [4.84, 2.72, 37.29], [3.57, 5.92, 37.1], [0.99, 0.45, 36.73], [1.56, 5.95, 36.36], [6.3, 0.48, 35.99], [2.93, 0.3, 35.8], [4.57, 1.63, 35.43], [4.15, 5.52, 35.06], [3.69, 3.47, 34.69], [2.42, 6.66, 34.5], [-0.17, 1.19, 34.13], [0.41, 6.7, 33.76], [5.15, 1.23, 33.39], [1.78, 1.04, 33.2], [3.42, 2.37, 32.83], [2.99, 6.27, 32.46], [0.43, 0.83, 32.09], [4.38, 0.64, 31.91], [6.01, 1.94, 31.53], [2.37, 0.68, 31.16], [4.0, 1.98, 30.79], [2.73, 5.18, 30.61], [-2.95, 6.51, 30.23], [4.96, 0.25, 29.86], [-0.73, 1.58, 29.49], [3.23, 1.39, 29.31], [4.85, 2.69, 28.93], [3.32, 4.81, 28.57], [2.84, 2.73, 28.19], [1.58, 5.92, 28.01], [6.34, 0.48, 27.64], [0.61, 1.82, 38.96], [2.23, 3.12, 38.59], [-1.14, 2.93, 38.4], [0.51, 4.26, 38.03], [-2.03, 4.78, 37.66], [-0.38, 6.1, 37.29], [1.47, 2.53, 37.1], [3.09, 3.83, 36.73], [-0.55, 2.57, 36.36], [1.08, 3.87, 35.99], [5.03, 3.68, 35.8], [-0.65, 5.01, 35.43], [2.04, 2.14, 35.06], [1.58, 0.08, 34.69], [0.31, 3.28, 34.5], [1.94, 4.58, 34.13], [5.63, 3.32, 33.76], [-0.07, 4.62, 33.39], [3.88, 4.43, 33.2], [-1.8, 5.76, 32.83], [0.89, 2.89, 32.46], [2.53, 4.22, 32.09], [-0.84, 4.03, 31.91], [0.79, 5.33, 31.53], [4.48, 4.06, 31.16], [-1.23, 5.36, 30.79], [0.62, 1.79, 30.61], [2.27, 3.12, 30.23], [-0.27, 3.63, 29.86], [1.38, 4.96, 29.49], [-1.99, 4.77, 29.31], [-0.37, 6.07, 28.93], [1.22, 1.43, 28.57], [-2.38, 6.11, 28.19], [-0.53, 2.54, 28.01], [1.12, 3.87, 27.64]], "relaxed_positions_A": [[6.12, 1.42, 7.12], [3.18, 2.11, 7.38], [-2.03, 6.33, 7.43], [1.49, 5.47, 7.63], [3.32, 6.47, 8.07], [2.84, 0.13, 8.13], [5.08, 2.65, 8.31], [1.76, 3.42, 8.39], [3.68, 4.3, 8.72], [-0.31, 3.42, 8.77], [4.78, 0.87, 9.24], [1.82, 1.55, 9.38], [-0.54, 5.91, 9.91], [3.84, 6.56, 10.11], [1.68, 4.11, 10.34], [5.11, 3.12, 10.53], [-0.35, 4.11, 10.85], [3.6, 4.58, 10.97], [1.52, 0.55, 11.14], [5.43, 1.0, 11.25], [-0.0, 2.0, 11.58], [3.43, 0.97, 11.77], [-1.9, 5.33, 11.98], [2.57, 6.01, 12.24], [3.11, 3.56, 12.7], [0.25, 4.26, 12.96], [5.36, 1.88, 13.19], [1.46, 0.83, 13.37], [3.37, 1.81, 13.74], [-0.05, 2.28, 13.81], [2.12, 5.0, 13.97], [-1.3, 5.48, 14.05], [0.6, 6.45, 14.42], [4.04, 5.4, 14.59], [1.82, 3.02, 14.83], [-1.04, 3.73, 15.09], [-0.5, 1.24, 15.54], [3.97, 1.95, 15.8], [-1.36, 6.34, 16.03], [2.07, 5.28, 16.21], [3.97, 6.26, 16.58], [0.55, 6.74, 16.65], [5.84, 2.68, 16.81], [2.42, 3.16, 16.89], [4.32, 4.14, 17.26], [0.43, 3.08, 17.43], [5.54, 0.71, 17.67], [2.67, 1.41, 17.93], [0.11, 5.7, 18.38], [-2.76, 6.4, 18.64], [2.35, 4.03, 18.87], [5.78, 2.97, 19.05], [0.37, 3.95, 19.42], [4.27, 4.43, 19.49], [2.23, 0.37, 19.65], [6.14, 0.85, 19.73], [0.72, 1.83, 20.1], [4.15, 0.77, 20.27], [-1.19, 5.16, 20.51], [3.28, 5.87, 20.77], [3.87, 3.42, 21.24], [0.97, 4.1, 21.48], [6.09, 1.65, 21.72], [2.19, 0.67, 21.89], [4.09, 1.66, 22.23], [0.66, 2.11, 22.34], [2.82, 4.87, 22.5], [-0.59, 5.31, 22.58], [1.27, 6.3, 22.95], [4.73, 5.39, 23.1], [2.56, 2.9, 23.34], [-0.44, 3.52, 23.51], [0.44, 1.18, 24.16], [4.72, 1.78, 24.24], [-0.63, 5.94, 24.67], [2.78, 5.19, 24.71], [-2.66, 6.06, 25.08], [1.2, 6.69, 25.17], [-0.75, 2.63, 25.33], [3.14, 3.02, 25.36], [4.96, 3.96, 25.68], [1.09, 3.4, 25.86], [6.25, 0.62, 25.98], [3.19, 1.24, 26.19], [2.66, 5.21, 38.95], [-3.04, 6.51, 38.58], [0.92, 6.33, 38.39], [5.68, 0.89, 38.02], [3.14, 1.4, 37.65], [4.79, 2.73, 37.28], [3.52, 5.92, 37.09], [0.94, 0.45, 36.72], [1.51, 5.96, 36.35], [6.25, 0.49, 35.98], [2.88, 0.3, 35.79], [4.52, 1.63, 35.42], [4.1, 5.53, 35.05], [3.64, 3.48, 34.68], [2.37, 6.67, 34.49], [-0.22, 1.2, 34.12], [0.36, 6.71, 33.75], [5.1, 1.24, 33.38], [1.73, 1.05, 33.2], [3.37, 2.38, 32.82], [2.92, 6.27, 32.48], [0.36, 0.81, 32.11], [4.31, 0.64, 31.91], [5.94, 1.95, 31.54], [2.32, 0.68, 31.15], [3.94, 1.98, 30.78], [2.67, 5.18, 30.64], [-3.02, 6.49, 30.29], [4.9, 0.23, 29.86], [-0.78, 1.55, 29.53], [3.22, 1.39, 29.22], [4.85, 2.7, 29.01], [3.3, 4.79, 28.69], [2.85, 2.79, 28.28], [1.59, 5.84, 28.04], [6.34, 0.4, 27.83], [0.56, 1.83, 38.95], [2.18, 3.13, 38.58], [-1.19, 2.94, 38.39], [0.46, 4.27, 38.02], [-2.08, 4.78, 37.65], [-0.43, 6.11, 37.28], [1.42, 2.54, 37.09], [3.04, 3.84, 36.72], [-0.6, 2.58, 36.35], [1.03, 3.88, 35.98], [4.98, 3.69, 35.79], [-0.7, 5.02, 35.42], [1.99, 2.15, 35.05], [1.53, 0.09, 34.68], [0.26, 3.29, 34.49], [1.89, 4.59, 34.12], [5.58, 3.32, 33.75], [-0.12, 4.62, 33.38], [3.83, 4.44, 33.2], [-1.85, 5.77, 32.82], [0.81, 2.89, 32.49], [2.46, 4.21, 32.11], [-0.91, 4.03, 31.91], [0.72, 5.33, 31.52], [4.43, 4.07, 31.16], [-1.28, 5.36, 30.77], [0.56, 1.81, 30.67], [2.19, 3.11, 30.3], [-0.32, 3.64, 29.88], [1.32, 4.91, 29.49], [-2.0, 4.76, 29.18], [-0.37, 6.08, 28.95], [1.21, 1.4, 28.73], [-2.39, 6.15, 28.22], [-0.54, 2.52, 28.11], [1.12, 3.74, 27.71]], "largest_force_eV_per_A": 0.098}, "run_times": ["structure search with the learned potential PET-MAD and D3 (156 atoms): 225 s on 16 vCPUs (Intel Xeon).", "r²SCAN+rVV10 potentials and edges of a bulk crystal in our DFT code (12 atoms): 6 s on 16 vCPUs (AMD EPYC).", "HSE06 band edges of a bulk crystal in our DFT code (12 atoms): 7 s on 16 vCPUs (AMD EPYC).", "r²SCAN+rVV10 relaxation of a slab in our DFT code, 3 runs (156 atoms): 870 to 2,548 s each on 60 vCPUs (AMD EPYC, Intel Xeon).", "r²SCAN+rVV10 single point of a slab in our DFT code, 2 runs (156 atoms): 834 to 1,146 s each on 60 vCPUs (Intel Xeon).", "r²SCAN+rVV10 relaxation of a slab in our DFT code, 3 runs (72 to 84 atoms): 84 to 884 s each on 16 vCPUs (AMD EPYC, Intel Xeon).", "r²SCAN+rVV10 single point of a slab in our DFT code, 3 runs (72 to 84 atoms): 85 to 257 s each on 16 vCPUs (AMD EPYC, Intel Xeon)."]}